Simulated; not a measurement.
{"material": "C2/m Ni₃Sn₄(001) on Pnma MoO₃(100)", "family": "metals on semiconductors and insulators", "design": {"substrate": "MoO3", "film": "Ni3Sn4", "fit": 1}, "method": "One abrupt interface between two stoichiometric slabs in vacuum, at 0 K, with the film strained to the substrate. Each crystal was relaxed beforehand in r²SCAN+rVV10 in VASP. The learned potential PET-MAD ranked its faces and endings, and with D3 chose the arrangement, and but for a ferromagnet set the film's thinning and inner displacements and each slab's far face, which DFT holds as they are. r²SCAN+rVV10 in our DFT code (PAW, 480 eV, dipole correction) relaxed up to 6 Å on each side of the interface, and the same atoms of each slab alone, for up to three pairs of endings. The values are those of the pair with the highest work of separation less what its two cuts cost in the potential. Band edges are those of the unstrained bulk crystals in HSE06, plus any spin–orbit shift from r²SCAN in VASP, lined up by the atoms' potentials in each slab's middle, and followed to the interface along any field there.", "check_against_measurements": {"summary": "The barriers were compared with published measurements on 249 pairs, whatever face was measured and with a pair's two barriers related by its measured gap, and were 0.45 eV off for electrons and 0.53 for holes (root mean square), with the largest misses on wide gaps. Their differences between two substrates under one metal beat predicting none, though for electrons only narrowly without the gaps of over 5 eV, but those between two metals on one substrate didn't: they were 0.44 eV off against 0.38, though 70% of those measured at 0.2 eV or more had the right sign. The works were compared with those of 62 pairs, mostly from liquid drops on ceramics or glass and then raised by 28% (the median by which the solid metals' calculated surface energies exceed their liquids' measured surface tensions), and were 0.76 J/m² too high on average, most of all on nitrides, SiC and diamond, and their differences were worse than predicting none (1.04 against 0.54 J/m²). The dipole is unchecked. Where two metals' barriers were calculated to differ by 0.65 eV or more, the measured difference was typically a third of that, so a ranking of metals is the calculation's, and may not hold in real contacts. The 25 electron barriers that were calculated at 0.6 eV or less, with 1.5 eV or more for holes, were 0.5 eV too low on average. About a fifth of the library was added after this comparison: most of its magnets, ordered alloys and semimetals, every crystal of over 24 atoms, and those with Pr, Nd or a noble gas. Eleven electron barriers with those metals, seven of them Cr's, were then 0.77 eV off, or 0.43 without Cr on BN, which was 2.2 eV too low. Three more were stopped unfinished.", "properties": {"electron barrier": {"bar": "missed, with an error in a change of substrate of 0.63 eV, against a bar of 0.40 and 1.31 for predicting no change", "least_change_taken_as_resolved": "0.65 eV"}, "hole barrier": {"bar": "missed, with an error in a change of substrate of 0.80 eV, against a bar of 0.40 and 1.71 for predicting no change", "least_change_taken_as_resolved": "0.8 eV"}}, "failed": {"a barrier's change between two metals on one substrate": "an error of 0.44 eV, against a bar of 0.40 and 0.38 for predicting no change", "work of separation": "an error in a change of 1.04 J/m², against a bar of 0.45 and 0.54 for predicting no change"}}, "known_limit": "Against measurements of liquid metals on crystals with a gap, this method's works of separation did worse than predicting no change. They are those of ideal, clean faces, and can be many times the measured ones, above all on diamond, SiC and nitrides.", "warnings": ["Nothing tests whether the two crystals would react, or whether this interface could be grown. Other faces, endings or oxygen contents can give very different values."], "caution": "Some of these results are doubtful; see the notes after them.", "substrate": {"formula": "MoO3", "space_group": "Pnma", "lattice_lengths_A": [13.616, 3.687, 3.901], "face": "(100)", "cells_in_the_ending": 1, "outer_planes_before_relaxing": "O, MoO at 1.8 Å, O at 2.2 Å", "hse06_gap_eV": 3.2, "spin_orbit_coupling_included": true, "bare_ionisation_energy_eV": 9.58, "bare_electron_affinity_eV": 6.37}, "film": {"formula": "Ni3Sn4", "space_group": "C2/m", "lattice_lengths_A": [12.135, 4.041, 5.201], "face": "(001)", "cells_in_the_ending": 1, "outer_planes_before_relaxing": "NiSn, Sn at 0.7 Å, Ni at 1.7 Å, Sn at 2.6 Å", "bare_work_function_eV": 4.44}, "fit": "3 cells of Ni₃Sn₄(001) on 5 of MoO₃(100), with [130] along [02-1], in 71.9 Å² and 183 atoms; the film is strained by +1.7% and −3.8% in the plane and +1.7% along its normal", "values": {"electron_barrier_eV": 0.27, "hole_barrier_eV": 2.94, "work_of_separation_J_per_m2": 0.9, "shortest_distance_across_A": 1.86, "interface_dipole_eV": -2.2}, "standard_errors": {"electron_barrier_eV": 0.2, "hole_barrier_eV": 0.2}, "definitions": {"electron_barrier_eV": "The substrate's conduction edge less the Fermi level.", "hole_barrier_eV": "The Fermi level less the substrate's valence edge.", "work_of_separation_J_per_m2": "The energy to part the interface into two relaxed slabs, with the film still strained.", "shortest_distance_across_A": "The shortest distance between an atom of the substrate and one of the film.", "interface_dipole_eV": "How far joining raises the film's levels against the substrate's, from where a common vacuum level puts them.", "standard_errors": "Rough allowances for tied endings, a field in a slab or charge in r²SCAN's bands. They aren't statistical, and leave out the method's own error."}, "search": ["the learned potential PET-MAD, with D3's dispersion, relaxed 32 placings, and has a work of separation of 1.04 J/m² for this one", "MoO₃ ends, before relaxing and in one cell of its face, in O, MoO at 1.8 Å, O at 2.2 Å", "Ni₃Sn₄ ends, before relaxing and in one cell of its face, in NiSn, Sn at 0.7 Å, Ni at 1.7 Å, Sn at 2.6 Å"], "other_endings": [], "bonding": "shortest distance across 1.86 Å (Ni–O, the film's atom first); contacts within 1.17 times their covalent radii and 0.7 Å of both atoms' shortest: Ni–O 4.2 per nm² at 1.86–1.93 Å, Sn–O 2.8 per nm² at 2.10–2.19 Å", "structure": {"cell_A": [[-7.374, 3.901, 0.0], [-3.687, -7.803, 0.0], [0.0, 0.0, 50.4]], "symbols": "O Mo O O O O Mo O O Mo O O O O Mo O O Mo O O O O Mo O O Mo O O O O Mo O O Mo O O O O Mo O O Mo O O O O Mo O O Mo O O O O Mo O O Mo O O O O Mo O O Mo O O O O Mo O O Mo O O O O Mo O O Mo O O O O Mo O O Mo O O O O Mo O O Mo O O O O Mo O O Mo O O O O Mo O O Mo O O O O Mo O Ni Sn Sn Ni Sn Sn Ni Ni Sn Sn Ni Sn Sn Ni Ni Sn Sn Ni Sn Sn Ni Ni Sn Sn Ni Sn Sn Ni Ni Sn Sn Ni Sn Sn Ni Ni Sn Sn Ni Sn Sn Ni Ni Sn Sn Ni Sn Sn Ni Ni Sn Sn Ni Sn Sn Ni Ni Sn Sn Ni Sn Sn Ni", "substrate_atoms": 120, "positions_from_the_learned_potential_A": [[-6.45, -3.79, 7.69], [-6.45, -3.62, 9.35], [-6.46, -1.89, 9.57], [-4.61, -3.92, 9.89], [-6.46, 0.0, 11.73], [-4.61, -2.02, 12.03], [-4.61, -0.29, 12.25], [-4.61, -0.13, 13.92], [-6.45, -2.08, 14.51], [-6.45, -2.25, 16.18], [-6.45, -0.08, 16.4], [-4.61, -1.95, 16.71], [-6.45, -1.95, 18.53], [-4.61, -3.82, 18.84], [-4.61, -1.65, 19.06], [-4.61, -1.82, 20.73], [-6.45, -3.77, 21.32], [-6.47, -3.6, 22.98], [-6.46, -1.86, 23.23], [-4.61, -3.91, 23.56], [-6.41, 0.05, 25.57], [-4.65, -2.07, 25.63], [-4.59, -0.38, 25.99], [-4.49, -0.53, 27.73], [-6.45, 0.11, 7.69], [-6.45, 0.28, 9.35], [-6.46, 2.02, 9.57], [-4.61, -0.02, 9.89], [-10.14, -3.9, 11.73], [-4.61, 1.88, 12.03], [-8.3, -4.19, 12.25], [-8.3, -4.04, 13.92], [-6.45, 1.82, 14.51], [-6.45, 1.65, 16.18], [-10.14, -3.98, 16.4], [-4.61, 1.95, 16.71], [-6.45, 1.95, 18.53], [-4.61, 0.08, 18.84], [-4.61, 2.25, 19.06], [-4.61, 2.08, 20.73], [-6.45, 0.13, 21.32], [-6.43, 0.29, 22.97], [-6.45, 2.03, 23.23], [-4.61, 0.02, 23.59], [-10.09, -3.9, 25.35], [-4.59, 1.93, 26.08], [-8.27, -4.14, 25.86], [-8.16, -3.61, 27.53], [-2.77, -3.79, 7.69], [-2.77, -3.62, 9.35], [-2.77, -1.89, 9.57], [-8.3, -0.02, 9.89], [-2.77, 0.0, 11.73], [-8.3, 1.88, 12.03], [-0.92, -0.29, 12.25], [-0.92, -0.13, 13.92], [-2.77, -2.08, 14.51], [-2.77, -2.25, 16.18], [-2.77, -0.08, 16.4], [-8.3, 1.95, 16.71], [-2.77, -1.95, 18.53], [-8.3, 0.08, 18.84], [-0.92, -1.65, 19.06], [-0.92, -1.82, 20.73], [-2.77, -3.77, 21.32], [-2.75, -3.62, 22.98], [-2.77, -1.89, 23.24], [-8.27, 0.03, 23.64], [-2.8, -0.0, 25.52], [-8.3, 1.91, 25.69], [-0.89, -0.24, 25.81], [-0.73, -0.03, 27.53], [-2.77, 0.11, 7.69], [-2.77, 0.28, 9.35], [-6.46, -5.79, 9.57], [-0.93, -0.02, 9.89], [-6.46, -3.9, 11.73], [-4.61, -5.92, 12.03], [-4.61, -4.19, 12.25], [-4.61, -4.04, 13.92], [-6.45, -5.99, 14.51], [-6.45, -6.15, 16.18], [-6.45, -3.98, 16.4], [-4.61, -5.85, 16.71], [-6.45, -5.85, 18.53], [-0.92, 0.08, 18.84], [-4.61, -5.55, 19.06], [-4.61, -5.72, 20.73], [-2.77, 0.13, 21.32], [-2.78, 0.29, 22.97], [-6.46, -5.78, 23.22], [-0.94, -0.0, 23.59], [-6.46, -3.92, 25.28], [-4.59, -5.97, 25.55], [-4.61, -4.23, 25.71], [-4.8, -4.15, 27.47], [-10.14, -3.79, 7.69], [-10.14, -3.62, 9.35], [-2.77, -5.79, 9.57], [-8.3, -3.92, 9.89], [-2.77, -3.9, 11.73], [-8.3, -2.02, 12.03], [-8.3, -0.29, 12.25], [-8.3, -0.13, 13.92], [-10.14, -2.08, 14.51], [-10.14, -2.25, 16.18], [-2.77, -3.98, 16.4], [-8.3, -1.95, 16.71], [-2.77, -5.85, 18.53], [-8.3, -3.82, 18.84], [-8.3, -1.65, 19.06], [-8.3, -1.82, 20.73], [-10.14, -3.77, 21.32], [-10.14, -3.62, 22.98], [-2.75, -5.78, 23.23], [-8.3, -3.91, 23.6], [-2.8, -3.89, 25.36], [-8.28, -1.92, 25.66], [-8.29, -0.2, 25.84], [-8.54, 0.05, 27.59], [-7.26, -4.68, 42.58], [-5.94, -2.49, 42.71], [-8.59, -0.37, 42.19], [-7.95, -2.58, 41.14], [-7.26, -4.86, 40.12], [-6.23, -1.48, 39.56], [-8.61, -0.51, 39.4], [-6.89, 0.52, 37.74], [-5.59, -3.65, 37.65], [-8.24, -1.61, 36.98], [-7.56, -3.83, 36.04], [-6.88, 0.44, 35.09], [-5.84, -2.72, 34.42], [-8.23, -1.68, 34.33], [-6.52, -0.68, 32.68], [-8.92, 0.3, 32.53], [-7.89, -2.81, 31.9], [-7.15, -5.02, 30.91], [-6.63, -0.8, 29.98], [-5.48, -3.74, 29.41], [-7.91, -2.99, 29.31], [-3.58, -3.38, 42.58], [-2.25, -1.19, 42.71], [-4.9, 0.93, 42.19], [-4.26, -1.28, 41.14], [-3.57, -3.56, 40.12], [-2.54, -0.18, 39.56], [-4.92, 0.8, 39.4], [-6.89, -5.98, 37.74], [-1.91, -2.35, 37.65], [-4.56, -0.3, 36.98], [-3.87, -2.53, 36.04], [-6.88, -6.06, 35.09], [-2.15, -1.42, 34.42], [-4.55, -0.38, 34.33], [-2.81, 0.64, 32.7], [-5.21, 1.62, 32.52], [-4.19, -1.46, 31.9], [-3.48, -3.71, 30.86], [-2.78, 0.59, 30.04], [-1.82, -2.6, 29.28], [-4.16, -1.48, 29.33], [-7.26, 1.83, 42.58], [-9.62, -3.79, 42.71], [-4.9, -5.58, 42.19], [-0.57, 0.02, 41.14], [-7.26, 1.65, 40.12], [-9.92, -2.78, 39.56], [-4.92, -5.71, 39.4], [-3.2, -4.68, 37.74], [-5.59, 2.85, 37.65], [-4.56, -6.81, 36.98], [-7.56, 2.67, 36.04], [-3.19, -4.76, 35.09], [-9.53, -4.02, 34.42], [-4.55, -6.89, 34.33], [-2.82, -5.9, 32.69], [-5.18, -4.87, 32.53], [-0.48, -0.21, 31.91], [-7.25, 1.42, 30.92], [-2.83, -5.96, 29.97], [-5.49, 2.5, 29.44], [-0.47, -0.35, 29.33]], "relaxed_positions_A": [[-6.45, -3.79, 7.69], [-6.45, -3.62, 9.35], [-6.46, -1.89, 9.57], [-4.61, -3.92, 9.89], [-6.46, 0.0, 11.73], [-4.61, -2.02, 12.03], [-4.61, -0.29, 12.25], [-4.61, -0.13, 13.92], [-6.45, -2.08, 14.51], [-6.45, -2.25, 16.18], [-6.45, -0.08, 16.4], [-4.61, -1.95, 16.71], [-6.45, -1.95, 18.53], [-4.61, -3.82, 18.84], [-4.61, -1.65, 19.06], [-4.61, -1.82, 20.73], [-6.45, -3.77, 21.32], [-6.46, -3.59, 22.98], [-6.46, -1.85, 23.21], [-4.61, -3.87, 23.53], [-6.44, 0.03, 25.44], [-4.65, -2.03, 25.64], [-4.59, -0.24, 25.92], [-4.47, -0.4, 27.65], [-6.45, 0.11, 7.69], [-6.45, 0.28, 9.35], [-6.46, 2.02, 9.57], [-4.61, -0.02, 9.89], [-10.14, -3.9, 11.73], [-4.61, 1.88, 12.03], [-8.3, -4.19, 12.25], [-8.3, -4.04, 13.92], [-6.45, 1.82, 14.51], [-6.45, 1.65, 16.18], [-10.14, -3.98, 16.4], [-4.61, 1.95, 16.71], [-6.45, 1.95, 18.53], [-4.61, 0.08, 18.84], [-4.61, 2.25, 19.06], [-4.61, 2.08, 20.73], [-6.45, 0.13, 21.32], [-6.44, 0.3, 22.98], [-6.43, 2.04, 23.19], [-4.62, 0.05, 23.57], [-10.09, -3.92, 25.29], [-4.6, 1.93, 25.99], [-8.28, -4.07, 25.84], [-8.19, -3.67, 27.55], [-2.77, -3.79, 7.69], [-2.77, -3.62, 9.35], [-2.77, -1.89, 9.57], [-8.3, -0.02, 9.89], [-2.77, 0.0, 11.73], [-8.3, 1.88, 12.03], [-0.92, -0.29, 12.25], [-0.92, -0.13, 13.92], [-2.77, -2.08, 14.51], [-2.77, -2.25, 16.18], [-2.77, -0.08, 16.4], [-8.3, 1.95, 16.71], [-2.77, -1.95, 18.53], [-8.3, 0.08, 18.84], [-0.92, -1.65, 19.06], [-0.92, -1.82, 20.73], [-2.77, -3.77, 21.32], [-2.76, -3.6, 22.98], [-2.77, -1.86, 23.19], [-8.28, 0.06, 23.59], [-2.79, -0.02, 25.34], [-8.31, 1.95, 25.68], [-0.91, -0.13, 25.79], [-0.75, 0.01, 27.51], [-2.77, 0.11, 7.69], [-2.77, 0.28, 9.35], [-6.46, -5.79, 9.57], [-0.93, -0.02, 9.89], [-6.46, -3.9, 11.73], [-4.61, -5.92, 12.03], [-4.61, -4.19, 12.25], [-4.61, -4.04, 13.92], [-6.45, -5.99, 14.51], [-6.45, -6.15, 16.18], [-6.45, -3.98, 16.4], [-4.61, -5.85, 16.71], [-6.45, -5.85, 18.53], [-0.92, 0.08, 18.84], [-4.61, -5.55, 19.06], [-4.61, -5.72, 20.73], [-2.77, 0.13, 21.32], [-2.78, 0.3, 22.98], [-6.46, -5.77, 23.19], [-0.92, 0.05, 23.55], [-6.47, -3.96, 25.24], [-4.6, -5.9, 25.61], [-4.62, -4.09, 25.74], [-4.75, -4.06, 27.5], [-10.14, -3.79, 7.69], [-10.14, -3.62, 9.35], [-2.77, -5.79, 9.57], [-8.3, -3.92, 9.89], [-2.77, -3.9, 11.73], [-8.3, -2.02, 12.03], [-8.3, -0.29, 12.25], [-8.3, -0.13, 13.92], [-10.14, -2.08, 14.51], [-10.14, -2.25, 16.18], [-2.77, -3.98, 16.4], [-8.3, -1.95, 16.71], [-2.77, -5.85, 18.53], [-8.3, -3.82, 18.84], [-8.3, -1.65, 19.06], [-8.3, -1.82, 20.73], [-10.14, -3.77, 21.32], [-10.14, -3.6, 22.98], [-2.75, -5.76, 23.19], [-8.3, -3.86, 23.57], [-2.78, -3.91, 25.28], [-8.28, -1.89, 25.73], [-8.31, -0.11, 25.83], [-8.53, 0.11, 27.59], [-7.26, -4.54, 42.53], [-5.93, -2.35, 42.66], [-8.58, -0.23, 42.15], [-7.94, -2.44, 41.1], [-7.26, -4.72, 40.07], [-6.23, -1.34, 39.52], [-8.6, -0.37, 39.36], [-6.89, 0.66, 37.7], [-5.59, -3.51, 37.61], [-8.24, -1.47, 36.94], [-7.56, -3.69, 35.99], [-6.87, 0.58, 35.05], [-5.84, -2.58, 34.38], [-8.23, -1.55, 34.29], [-6.52, -0.52, 32.63], [-8.91, 0.44, 32.5], [-7.89, -2.68, 31.87], [-7.14, -4.91, 30.89], [-6.6, -0.7, 29.92], [-5.46, -3.62, 29.42], [-7.88, -2.92, 29.31], [-3.57, -3.24, 42.53], [-2.25, -1.05, 42.66], [-4.9, 1.07, 42.15], [-4.25, -1.14, 41.1], [-3.57, -3.42, 40.07], [-2.54, -0.04, 39.52], [-4.92, 0.93, 39.36], [-6.89, -5.85, 37.7], [-1.9, -2.21, 37.61], [-4.55, -0.17, 36.94], [-3.87, -2.39, 35.99], [-6.87, -5.92, 35.05], [-2.15, -1.28, 34.38], [-4.54, -0.25, 34.29], [-2.82, 0.82, 32.65], [-5.22, 1.77, 32.49], [-4.18, -1.32, 31.85], [-3.47, -3.59, 30.87], [-2.73, 0.7, 29.98], [-1.82, -2.52, 29.24], [-4.12, -1.37, 29.28], [-7.26, 1.96, 42.53], [-9.62, -3.65, 42.66], [-4.9, -5.44, 42.15], [-0.57, 0.16, 41.1], [-7.26, 1.78, 40.07], [-9.91, -2.64, 39.52], [-4.92, -5.57, 39.36], [-3.2, -4.55, 37.7], [-5.59, 2.99, 37.61], [-4.55, -6.67, 36.94], [-7.56, 2.81, 35.99], [-3.19, -4.62, 35.05], [-9.52, -3.88, 34.38], [-4.54, -6.75, 34.29], [-2.83, -5.73, 32.65], [-5.18, -4.73, 32.5], [-0.47, -0.07, 31.88], [-7.25, 1.54, 30.89], [-2.84, -5.86, 29.93], [-5.47, 2.58, 29.42], [-0.44, -0.32, 29.31]], "largest_force_eV_per_A": 0.077}, "notes_on_the_results": {"warnings": ["The Fermi level has reached r²SCAN's own conduction band, whose carriers hold it back, so the barriers are less sure. The edges are read just behind the relaxed atoms."]}, "run_times": ["structure search with the learned potential PET-MAD and D3 (183 atoms): 388 s on 16 vCPUs (Intel Xeon).", "r²SCAN+rVV10 potentials and edges of a bulk crystal in our DFT code (16 atoms): 6 s on 16 vCPUs (AMD EPYC).", "HSE06 band edges of a bulk crystal in our DFT code (16 atoms): 13 s on 16 vCPUs (Intel Xeon).", "r²SCAN+rVV10 relaxation of a slab in our DFT code, 3 runs (63 to 183 atoms): 56 to 1,358 s each on 16 vCPUs (AMD EPYC).", "r²SCAN+rVV10 single point of a slab in our DFT code (183 atoms): 236 s on 60 vCPUs (AMD EPYC).", "r²SCAN+rVV10 single point of a slab in our DFT code, 2 runs (63 to 120 atoms): 77 to 129 s each on 16 vCPUs (AMD EPYC)."]}